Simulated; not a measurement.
{"series": "Mg at the Σ5 (310)[001] symmetric tilt boundary of fcc metals", "what_changes": "the host", "about": "These values are gathered from the members' own records, and the series may have further members that aren't given here. A pair of members is compared in the methods that have both. The methods disagree on it if two put it in opposite orders, each by more than any stated margin, and it's otherwise too close to tell if one is within that margin. Signs are counted likewise. A percentage is null where the mean size is within the margin. Agreement between methods doesn't show that they're right.", "quantities": [{"quantity": "segregation energy, in eV: the guest's lowest form at the boundary less its lowest in the bulk, so negative where it's bound", "methods_and_checks": ["r²SCAN relaxations, from a learned potential's search, with the other methods as single points on those structures, scaled to their own lattices. They're at 0 K, with one guest in a small periodic cell. In our tests on 14 cases in metals, twice the area moved the lowest segregation energy by 0.04 eV on average (6% of the mean size, and at most 0.20 eV), and the change in the work of separation by 0.05 eV on average (5% of the mean size, and at most 0.39 eV). Harder searches on other potentials found a form over 0.05 eV lower, in the bulk or at the boundary, in none of 40 random cases, and on the faces in 1 of 40. This sort missed its lab check, of segregation energies in metals. Differences between guests' enthalpies in one metal were off by 0.43 eV, or 139% of their measured size. The median of three of our higher-energy boundaries stood for a polycrystal. Ours is the lowest site's energy at 0 K, while a measurement is made hot, and averages over many sites."], "members": [{"member": "Al", "r²SCAN": -0.59, "PBEsol": -0.49, "RPBE": -0.49}, {"member": "Cu", "r²SCAN": -0.93, "PBEsol": -0.96, "RPBE": -0.79}, {"member": "Rh", "r²SCAN": -0.48, "PBEsol": -0.58, "RPBE": -0.5}, {"member": "Ir", "r²SCAN": -0.62, "PBEsol": -0.71, "RPBE": -0.67}], "agreement": {"margin": 0.05, "all methods": {"on_each_member's_sign": {"agree": 4, "disagree": 0}, "on_each_pair's_order": {"agree": 4, "disagree": 1, "too_close_to_tell": 1}}, "PBEsol against r²SCAN": {"on_each_member's_sign": {"agree": 4, "disagree": 0}, "on_each_pair's_order": {"agree": 4, "disagree": 1, "too_close_to_tell": 1}, "mean_difference": -0.03, "mean_absolute_difference_as_percent_of_the_mean_size": 12.2, "mean_absolute_difference_in_changes_between_members_as_percent_of_their_mean_size": 47.8}, "RPBE against r²SCAN": {"on_each_member's_sign": {"agree": 4, "disagree": 0}, "on_each_pair's_order": {"agree": 4, "disagree": 0, "too_close_to_tell": 2}, "mean_difference": 0.0425, "mean_absolute_difference_as_percent_of_the_mean_size": 11.8, "mean_absolute_difference_in_changes_between_members_as_percent_of_their_mean_size": 50.0}}}, {"quantity": "change in the ideal work of separation, in eV for each guest, when the boundary is parted into two free faces, with the guest in its lowest form on or just under either face", "methods_and_checks": ["r²SCAN relaxations, from a learned potential's search, with the other methods as single points on those structures, scaled to their own lattices. They're at 0 K, with one guest in a small periodic cell. In our tests on 14 cases in metals, twice the area moved the lowest segregation energy by 0.04 eV on average (6% of the mean size, and at most 0.20 eV), and the change in the work of separation by 0.05 eV on average (5% of the mean size, and at most 0.39 eV). Harder searches on other potentials found a form over 0.05 eV lower, in the bulk or at the boundary, in none of 40 random cases, and on the faces in 1 of 40. This sort passed its lab check, of the sign of a guest's effect on cohesion in metals. Most of those measurements are loose, and the size of the change is unchecked."], "members": [{"member": "Al", "r²SCAN": 0.21, "PBEsol": 0.1, "RPBE": 0.18}, {"member": "Cu", "r²SCAN": 0.01, "PBEsol": -0.03, "RPBE": 0.25}, {"member": "Rh", "r²SCAN": -0.69, "PBEsol": -0.86, "RPBE": -0.46}, {"member": "Ir", "r²SCAN": -0.94, "PBEsol": -1.12, "RPBE": -0.73}], "agreement": {"margin": 0.05, "all methods": {"on_each_member's_sign": {"agree": 3, "disagree": 0, "too_close_to_tell": 1}, "on_each_pair's_order": {"agree": 5, "disagree": 1}}, "PBEsol against r²SCAN": {"on_each_member's_sign": {"agree": 3, "disagree": 0, "too_close_to_tell": 1}, "on_each_pair's_order": {"agree": 6, "disagree": 0}, "mean_difference": -0.125, "mean_absolute_difference_as_percent_of_the_mean_size": 27.0, "mean_absolute_difference_in_changes_between_members_as_percent_of_their_mean_size": 11.6}, "RPBE against r²SCAN": {"on_each_member's_sign": {"agree": 3, "disagree": 0, "too_close_to_tell": 1}, "on_each_pair's_order": {"agree": 5, "disagree": 1}, "mean_difference": 0.162, "mean_absolute_difference_as_percent_of_the_mean_size": 38.4, "mean_absolute_difference_in_changes_between_members_as_percent_of_their_mean_size": 20.0}}}]}